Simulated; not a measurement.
{"series": "Paramagnetic Y on a site of a group-IV crystal, at the charge 0, with S = 1/2", "what_changes": "the host or the site, and with them perhaps the atom that holds the spin", "about": "These values are gathered from the members' own records, and the series may have further members that aren't given here. A pair of members is compared in the methods that have both. The methods disagree on it if two put it in opposite orders, each by more than any stated margin, and it's otherwise too close to tell if one is within that margin. Signs are counted likewise. A percentage is null where the mean size is within the margin. Agreement between methods doesn't show that they're right.", "quantities": [{"quantity": "the isotropic hyperfine coupling of ⁸⁹Y, in MHz", "methods_and_checks": ["These are calculated by DFT in VASP, in HSE06, a dielectric-dependent PBE0, r²SCAN and PBEsol, all at HSE06's static structure, with no spin–orbit coupling. Even in the hybrids, a small isotropic part can be off by tens of per cent or more for that reason, as each record's tests on radicals show. Each cell has one k-point. For the same spin density a coupling goes as 1/S. Against measured couplings, HSE06's median error in size was 7% for nuclei other than transition-metal guests' own, which passed our check, and 39% for those, which missed it: d³ and d⁵ ions were too small, and the d⁷ and d⁸ ions of Co, Ni and Cu too large."], "members": [{"member": "Y_C(0) in diamond", "HSE06": 10.1, "DD-PBE0": 9.41, "r²SCAN": 1.02, "PBEsol": 5.97}, {"member": "Y_Ge(0) in germanium", "note": "its one k-point may be rough; never the lowest charge; its spin is spread widely. In PBEsol this coupling differs between the one k-point and a mesh by 21% of the larger.", "HSE06": -50.6, "DD-PBE0": -42.5, "r²SCAN": -48.2, "PBEsol": -34.8}, {"member": "Y_Si(0) in 4H-SiC", "note": "on the quasi-cubic site of Si. In PBEsol this coupling differs between the one k-point and a mesh by 117% of the larger.", "HSE06": -7.46, "DD-PBE0": 0.53, "r²SCAN": -7.66, "PBEsol": 5.71}, {"member": "Y_Si(0) in SiGe, ordered as zinc blende (the real alloy is random)", "note": "its one k-point may be rough", "HSE06": -4.02, "DD-PBE0": -1.75, "r²SCAN": -8.39, "PBEsol": -2.47}, {"member": "Y_Si(0) in silicon", "note": "its one k-point may be rough. In PBEsol this coupling differs between the one k-point and a mesh by 79% of the larger.", "HSE06": -0.65, "DD-PBE0": -1.95, "r²SCAN": -6.57, "PBEsol": -5.55}], "agreement": {"margin": 1.0, "all methods": {"on_each_member's_sign": {"agree": 3, "disagree": 1, "too_close_to_tell": 1}, "on_each_pair's_order": {"agree": 6, "disagree": 3, "too_close_to_tell": 1}}, "DD-PBE0 against HSE06": {"on_each_member's_sign": {"agree": 3, "disagree": 0, "too_close_to_tell": 2}, "on_each_pair's_order": {"agree": 7, "disagree": 2, "too_close_to_tell": 1}, "mean_difference": 3.27, "mean_absolute_difference_as_percent_of_the_mean_size": 27.9, "mean_absolute_difference_in_changes_between_members_as_percent_of_their_mean_size": 21.4}, "r²SCAN against HSE06": {"on_each_member's_sign": {"agree": 4, "disagree": 0, "too_close_to_tell": 1}, "on_each_pair's_order": {"agree": 9, "disagree": 0, "too_close_to_tell": 1}, "mean_difference": -3.43, "mean_absolute_difference_as_percent_of_the_mean_size": 30.2, "mean_absolute_difference_in_changes_between_members_as_percent_of_their_mean_size": 22.4}, "PBEsol against HSE06": {"on_each_member's_sign": {"agree": 3, "disagree": 1, "too_close_to_tell": 1}, "on_each_pair's_order": {"agree": 6, "disagree": 3, "too_close_to_tell": 1}, "mean_difference": 4.3, "mean_absolute_difference_as_percent_of_the_mean_size": 54.3, "mean_absolute_difference_in_changes_between_members_as_percent_of_their_mean_size": 45.8}}}, {"quantity": "the net spin in the space that is nearer to the guest than to any other atom, in electrons", "methods_and_checks": ["These are calculated by DFT in VASP, in HSE06, a dielectric-dependent PBE0, r²SCAN and PBEsol, all at HSE06's static structure, with no spin–orbit coupling. Even in the hybrids, a small isotropic part can be off by tens of per cent or more for that reason, as each record's tests on radicals show. Each cell has one k-point. For the same spin density a coupling goes as 1/S. Against measured couplings, HSE06's median error in size was 7% for nuclei other than transition-metal guests' own, which passed our check, and 39% for those, which missed it: d³ and d⁵ ions were too small, and the d⁷ and d⁸ ions of Co, Ni and Cu too large."], "members": [{"member": "Y_C(0) in diamond", "HSE06": 0.114, "DD-PBE0": 0.118, "r²SCAN": 0.117, "PBEsol": 0.131}, {"member": "Y_Ge(0) in germanium", "note": "its one k-point may be rough; never the lowest charge; its spin is spread widely", "HSE06": 0.01, "DD-PBE0": 0.014, "r²SCAN": 0.012, "PBEsol": 0.015}, {"member": "Y_Si(0) in 4H-SiC", "note": "on the quasi-cubic site of Si", "HSE06": 0.085, "DD-PBE0": 0.086, "r²SCAN": 0.086, "PBEsol": 0.087}, {"member": "Y_Si(0) in SiGe, ordered as zinc blende (the real alloy is random)", "note": "its one k-point may be rough", "HSE06": 0.084, "DD-PBE0": 0.076, "r²SCAN": 0.08, "PBEsol": 0.06}, {"member": "Y_Si(0) in silicon", "note": "its one k-point may be rough", "HSE06": 0.049, "DD-PBE0": 0.052, "r²SCAN": 0.051, "PBEsol": 0.053}], "agreement": {"margin": 0.02, "all methods": {"on_each_member's_sign": {"agree": 4, "disagree": 0, "too_close_to_tell": 1}, "on_each_pair's_order": {"agree": 8, "disagree": 0, "too_close_to_tell": 2}}, "DD-PBE0 against HSE06": {"on_each_member's_sign": {"agree": 4, "disagree": 0, "too_close_to_tell": 1}, "on_each_pair's_order": {"agree": 9, "disagree": 0, "too_close_to_tell": 1}, "mean_difference": 0.0008, "mean_absolute_difference_as_percent_of_the_mean_size": 5.8, "mean_absolute_difference_in_changes_between_members_as_percent_of_their_mean_size": 11.1}, "r²SCAN against HSE06": {"on_each_member's_sign": {"agree": 4, "disagree": 0, "too_close_to_tell": 1}, "on_each_pair's_order": {"agree": 9, "disagree": 0, "too_close_to_tell": 1}, "mean_difference": 0.0008, "mean_absolute_difference_as_percent_of_the_mean_size": 3.5, "mean_absolute_difference_in_changes_between_members_as_percent_of_their_mean_size": 6.1}, "PBEsol against HSE06": {"on_each_member's_sign": {"agree": 4, "disagree": 0, "too_close_to_tell": 1}, "on_each_pair's_order": {"agree": 8, "disagree": 0, "too_close_to_tell": 2}, "mean_difference": 0.0008, "mean_absolute_difference_as_percent_of_the_mean_size": 15.2, "mean_absolute_difference_in_changes_between_members_as_percent_of_their_mean_size": 34.8}}}]}